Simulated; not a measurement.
{"formula": "Lu4Zr3O12", "space_group": "P1", "property": "band gap", "method": {"name": "HSE06, without phonons or spin–orbit coupling, but for the values that name the coupling", "program": "dft"}, "notes": ["The change that spin–orbit coupling makes to the gap is from HSE06 made self-consistent with it.", "Coordinates of k are in the reciprocal axes of the conventional cell."], "values": {"band_gap_eV": 5.95, "gap_type": "indirect", "valence_top_at": "Γ", "conduction_bottom_at": "zone-boundary point k = (−0.5, 0.5, 0.5)", "least_direct_gap_eV": 6.07, "least_direct_gap_at": "zone-boundary point k = (−0.5, 0.5, 0.5)", "band_gap_with_spin_orbit_eV": 5.94, "least_direct_gap_with_spin_orbit_eV": 6.05}, "structure": {"cell": {"a": 6.299, "b": 6.316, "c": 6.322, "alpha": 99.11, "beta": 99.59, "gamma": 99.36}, "sites": [["Lu", "1a", 0, 0, 0], ["Lu", "1a", 0.0888, 0.5498, 0.2497], ["Lu", "1a", 0.5333, 0.296, 0.175], ["Lu", "1a", 0.7013, 0.8251, 0.469], ["Zr", "1a", 0.2505, 0.079, 0.5486], ["Zr", "1a", 0.3923, 0.6915, 0.8606], ["Zr", "1a", 0.7807, 0.3842, 0.7215], ["O", "1a", 0.0733, 0.5953, 0.9025], ["O", "1a", 0.2138, 0.256, 0.2941], ["O", "1a", 0.3155, 0.7617, 0.5439], ["O", "1a", 0.3357, 0.0068, 0.9358], ["O", "1a", 0.4482, 0.3697, 0.7641], ["O", "1a", 0.4697, 0.6304, 0.1751], ["O", "1a", 0.5707, 0.121, 0.4586], ["O", "1a", 0.7136, 0.7542, 0.8035], ["O", "1a", 0.817, 0.5025, 0.442], ["O", "1a", 0.8163, 0.2732, 0.0268], ["O", "1a", 0.9743, 0.125, 0.6781], ["O", "1a", 0.9806, 0.8698, 0.2945]], "relaxed_in": "r²SCAN", "starting_structure": "a guess, made by putting other elements into another crystal's structure, and relaxing or resizing it with learned potentials"}, "ground_state": {"method": "r²SCAN", "program": "dft", "energy_above_hull_meV_per_atom": 0, "band_gap_eV": 4.68, "magnetic_order": "none"}, "notes_on_the_results": {"on_the_method": {"known_error": "In our tests on crystals other than halides to which it gave 4 to 6 eV, HSE06 missed 14 measured band gaps by 0.4 eV on average, nearly always too narrow, and 28 edges of absorption by as much, either way."}}, "run_times": {"this_property": ["HSE06 single point with band energies, 2 runs (19 atoms, bands at 9 k-points): 2.0 min (3×3×3 k-mesh) and 2.2 min (18 k-points) on 16 vCPUs.", "r²SCAN+SOC single point with band energies (19 atoms, 36 k-points, with a search for the band edges): 12 min on 16 vCPUs (AMD EPYC).", "HSE06+SOC single point with band energies (19 atoms, 18 k-points, bands at 3 k-points): 4.4 min on 32 vCPUs (AMD EPYC).", "Together these used 6.8 vCPU-hours."]}}